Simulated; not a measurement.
{"property": "nucleation of a metal on a surface: a small cluster, flat against heaped", "metal": "Ir", "atoms": 5, "substrate": "Cu(111)", "series": ["Ir clusters on Cu(111), by the number of atoms", "Clusters of 5 atoms on Cu(111), by the metal", "Clusters of 5 Ir atoms, by the substrate"], "slab": "The slab was cut from the bulk crystal, and its lowest 32 atoms are held. Its cell has 64 atoms.", "method": "Plane-wave PAW DFT, with a dipole correction, a 3×3 k-mesh and 0.15 eV of Gaussian smearing, from which the energies are extrapolated to none. r²SCAN+rVV10 (cutoff 570 eV) chose the structures. RPBE (420 eV) and PBEsol (420 eV) relaxed those again wherever they give a value, with no wider search. Each of these has its own lattice constant. In the DFT code each final energy had a search for lower electronic states with collinear spins, which doesn't try every magnetic order. There is no spin–orbit, zero-point or thermal term, and no vibrations were calculated. The free atom is in each method's lowest state, which needn't be the real atom's.", "search": "The learned potentials PET-MAD-S v1.6.0 and PET-OMat-S v1.0.0 (with D3) relaxed 200 random, grown and altered starts, and any that split or came within 4.3 Å of its periodic image was dropped. r²SCAN+rVV10 at 450 eV on a 2×2 k-mesh shifted off Γ began to relax 17 of their low structures, and went on with 8, of which 3 had the full settings. A potential also chose some of the relaxations' steps, but every structure here ends on DFT's own forces (at most 0.06 eV/Å, or 0.08 in the other relaxed methods).", "definitions": "A cluster is heaped if an atom sits on top of others, or stands over 1.2 Å above one and clearly further from the slab, so an upright one counts. Any other is called flat, and can be tilted, puckered or even three-dimensional. Either may be a saddle. One under which a bond of the slab has parted counts apart, as reacted. Reactions, alloying and defects weren't searched for. But for their difference, the energies are of the lower of flat and heaped, and a positive binding is a gain.", "known_errors": "This method missed our own marks against measurements. In r²SCAN+rVV10, dimers' binding on metals had a median error of 47% (0.09 eV; always guessing the measured median gives 34%), too strong in 6 of 14, with the right sign in 10 of 11 changes over 0.1 eV. Lone atoms' binding, nearly all on metals, had a median error of 26% (0.53 eV; always guessing the measured median gives 15%), too strong in 21 of 26, with the right sign in 48 of 62 changes over 0.1 eV. Whether the flat cluster of six is the lower gave the observed wetting in 50 of 59 pairs, and wrongly said 'wets' in 9 and 'does not wet' in 0, while guessing that metals alone are wetted gets 50. No nitride, silica or passivated face was among these. A search of twice the effort from another seed, on 25 random pairs of this sort, ended over 0.1 eV lower for 8 of 129 structures and as much higher for 1 (by at most 1.2 eV, or 11% of that one's binding against free atoms). It found 6 forms that the first hadn't, and missed 3. With a denser mesh (and a metal one layer thicker) or a wider sheet, the binding per atom of 12 clusters of four against free atoms moved by at most 0.09 eV (2%). Heaped less flat moved by at most 0.11 eV (10% of its mean size), but for one case whose new search missed the lowest heap, by 2.0 eV.", "doubts": ["Some of these results are doubtful; see the notes after them."], "energies_eV": {"heaped less flat, for the whole cluster (positive if flat is lower)": {"r²SCAN+rVV10": 0.87, "RPBE": 0.53, "PBEsol": 0.69}, "binding per atom, against lone adatoms": {"r²SCAN+rVV10": 1.59, "RPBE": 1.35, "PBEsol": 1.58}, "binding of the last atom, against a lone adatom": {"r²SCAN+rVV10": 1.88, "RPBE": 1.61, "PBEsol": 1.95}, "energy per atom over the bulk metal": {"r²SCAN+rVV10": 1.79, "RPBE": 1.59, "PBEsol": 1.89}, "binding per atom, against free atoms": {"r²SCAN+rVV10": 5.78, "RPBE": 4.94, "PBEsol": 6.48}, "binding against two clusters, of 3 and 2 atoms": {"r²SCAN+rVV10": 2.77, "RPBE": 2.33, "PBEsol": 2.9}}, "agreement_on_the_sign": {"heaped less flat, for the whole cluster (positive if flat is lower)": "all 3 methods agree", "binding per atom, against lone adatoms": "all 3 methods agree"}, "structures_in_r²SCAN+rVV10": {"surface_cell_ang": [[10.07, 0.0], [5.04, 8.72]], "flat": {"shape": "planar", "raised_atoms": 0, "distances_between_neighbours_ang": [2.39, 2.4, 2.44, 2.49, 2.49, 2.53], "each_atom's_nearest_in_the_slab_ang": ["Cu 2.49, Cu 2.50, Cu 2.58", "Cu 2.49, Cu 2.55, Cu 2.59", "Cu 2.52, Cu 2.56, Cu 2.56", "Cu 2.49, Cu 2.50, Cu 2.58", "Cu 2.49, Cu 2.55, Cu 2.59"], "heights_over_the_clean_slab's_highest_atom_but_H_ang": [1.95, 2.05, 2.1, 1.95, 2.05], "largest_move_of_a_slab_atom_but_H_ang": 0.19, "bader_charge_e": -0.99, "atoms'_Hirshfeld_moments_muB": [0.7, 0.8, 1.0, 0.7, 0.8], "moment_of_the_cell_muB": 4.4, "work_function_eV": 5.01, "binding_within_the_cluster_lifted_off_and_frozen_eV": 17.31, "binding_of_that_frozen_cluster_to_the_slab_eV": 11.61, "distance_to_its_periodic_image_ang": 5.7, "atoms_from_its_middle_ang": ["Ir 0.17 1.36 -0.07", "Ir 2.22 0.13 0.03", "Ir -2.31 1.33 0.08", "Ir -1.09 -0.83 -0.07", "Ir 1.00 -1.99 0.03"], "nearest_slab_atoms_ang": ["Cu 0.00 -1.50 -2.20", "Cu 1.30 0.75 -2.20", "Cu 0.00 2.97 -1.98", "Cu -2.57 -1.49 -1.98", "Cu -1.25 0.72 -2.13", "Cu 3.80 0.71 -1.88", "Cu 1.28 -3.65 -1.88", "Cu -3.79 0.73 -1.92", "Cu -2.53 2.91 -1.92", "Cu 2.55 -1.47 -1.99", "Cu -1.26 -3.63 -1.89", "Cu 2.51 2.90 -1.89"]}, "heaped": {"shape": "three-dimensional", "raised_atoms": 1, "distances_between_neighbours_ang": [2.43, 2.43, 2.45, 2.46, 2.55, 2.55, 2.55, 2.55], "each_atom's_nearest_in_the_slab_ang": ["Cu 4.26", "Cu 2.50, Cu 2.52, Cu 2.54", "Cu 2.50, Cu 2.53, Cu 2.56", "Cu 2.50, Cu 2.53, Cu 2.56", "Cu 2.50, Cu 2.52, Cu 2.54"], "heights_over_the_clean_slab's_highest_atom_but_H_ang": [3.86, 1.98, 1.99, 1.99, 1.98], "largest_move_of_a_slab_atom_but_H_ang": 0.21, "bader_charge_e": -0.62, "atoms'_Hirshfeld_moments_muB": [0.7, 0.8, 0.7, 0.7, 0.8], "moment_of_the_cell_muB": 3.9, "work_function_eV": 4.77, "binding_within_the_cluster_lifted_off_and_frozen_eV": 17.69, "binding_of_that_frozen_cluster_to_the_slab_eV": 10.36, "distance_to_its_periodic_image_ang": 6.8, "atoms_from_its_middle_ang": ["Ir -0.01 0.01 1.50", "Ir -1.67 -0.46 -0.38", "Ir 1.67 0.45 -0.37", "Ir 0.44 -1.67 -0.37", "Ir -0.43 1.67 -0.38"], "nearest_slab_atoms_ang": ["Cu -0.64 -1.15 -2.56", "Cu 0.67 1.13 -2.56", "Cu -0.64 3.32 -2.28", "Cu -3.19 -1.11 -2.28", "Cu 3.20 1.09 -2.27", "Cu 0.66 -3.32 -2.27", "Cu -1.92 1.11 -2.37", "Cu 1.95 -1.12 -2.36", "Cu 1.88 3.26 -2.23", "Cu -1.88 -3.26 -2.23"]}}, "lone_adatom": {"binding_against_the_free_atom_eV": {"r²SCAN+rVV10": 4.19, "RPBE": 3.59, "PBEsol": 4.9}, "in_r²SCAN+rVV10": {"each_atom's_nearest_in_the_slab_ang": ["Cu 2.33, Cu 2.33, Cu 2.56, Cu 2.63"], "heights_over_the_clean_slab's_highest_atom_but_H_ang": [1.73], "largest_move_of_a_slab_atom_but_H_ang": 0.22, "bader_charge_e": -0.43, "atoms'_Hirshfeld_moments_muB": [0.9], "moment_of_the_cell_muB": 1.3, "work_function_eV": 4.74}}, "free_atom's_unpaired_electrons": {"r²SCAN+rVV10": 3.0, "RPBE": 3.0, "PBEsol": 3.0}, "bulk_metal_cohesive_energy_eV": {"r²SCAN+rVV10": 7.58, "RPBE": 6.53, "PBEsol": 8.38}, "clean_slab_in_r²SCAN+rVV10": {"work_function_eV": 4.93}, "other_runs": "Those of the lone adatom, the clean slab and the other references are in this pair's record of two atoms, and each smaller cluster's in its own.", "notes_on_the_results": {"doubts": ["With 4 and 5 Ir a learned potential gave a lower structure that came too near its periodic image, such as an endless chain, so a larger cell may hold a lower and longer shape.", "The program questioned the state or energy of the flat cluster in r²SCAN+rVV10 (unconfirmed_state)."]}, "run_times": ["search for a cluster's structures on the learned potential PET-MAD-S v1.6.0 (69 atoms): 603 s on 8 vCPUs (AMD EPYC).", "search for a cluster's structures on the learned potential PET-OMat-S v1.0.0 (69 atoms): 262 s on 8 vCPUs (Intel Xeon).", "r²SCAN+rVV10 points of a first look at a cluster (first steps chosen on PET-MAD-S v1.6.0, corrected to them), in the DFT code, 9 runs (69 atoms): 230 to 408 s each on 8 vCPUs (AMD EPYC).", "r²SCAN+rVV10 points of a first look at a cluster (first steps chosen on PET-OMat-S v1.0.0, corrected to them), in the DFT code, 8 runs (69 atoms): 187 to 285 s each on 8 vCPUs (AMD EPYC, Intel Xeon).", "r²SCAN+rVV10 points that relax a cluster (first steps chosen on PET-OMat-S v1.0.0, corrected to them), in the DFT code, 3 runs (69 atoms): 1,177 to 1,456 s each on 8 vCPUs (AMD EPYC).", "r²SCAN+rVV10 points that relax a cluster, with the search for lower states (first steps chosen on PET-MAD-S v1.6.0, corrected to them), in the DFT code, 2 runs (69 atoms): 1,204 to 1,211 s each on 16 vCPUs (AMD EPYC).", "r²SCAN+rVV10 points that relax a cluster, with the search for lower states (first steps chosen on PET-OMat-S v1.0.0, corrected to them), in the DFT code (69 atoms): 3,013 s on 16 vCPUs (Intel Xeon).", "RPBE points that relax a cluster, with the search for lower states (first steps chosen on PET-MAD-S v1.6.0, corrected to them), in the DFT code, 2 runs (69 atoms): 688 to 830 s each on 16 vCPUs (AMD EPYC).", "PBEsol points that relax a cluster, with the search for lower states (first steps chosen on PET-MAD-S v1.6.0, corrected to them), in the DFT code, 2 runs (69 atoms): 306 to 483 s each on 16 vCPUs (AMD EPYC, Intel Xeon).", "r²SCAN+rVV10 single points of a cluster lifted off its slab, with the search for lower states, in the DFT code, 2 runs (5 atoms): 267 to 766 s each on 8 vCPUs (AMD EPYC)."]}